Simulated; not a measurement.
{"material": "P-3m1 La₂O₃(0001) on P6₃/mmc InSe(0001)", "family": "junctions of semiconductors and insulators", "design": {"substrate": "InSe", "film": "La2O3", "fit": 1}, "method": "One abrupt interface between two stoichiometric slabs in vacuum, at 0 K, with the film strained to the substrate. Indices are on the axes of each space group's standard setting. Each crystal was relaxed beforehand in r²SCAN+rVV10 in VASP. The learned potential PET-MAD ranked its faces and endings, and with D3 chose the arrangement, and but for magnetic metals and some other magnets set the film's thinning and inner displacements and each slab's far face, which DFT holds as they are. r²SCAN+rVV10 in our DFT code (PAW, 480 eV, dipole correction) relaxed up to 6 Å on each side of the interface, and the same atoms of each slab alone, for up to three pairs of endings. The values are those of the pair with the highest work of separation less the cost of its two cuts, which is the potential's less what the bare slabs gain in DFT. Band edges are those of the unstrained bulk crystals in HSE06, plus any spin–orbit shift from r²SCAN in VASP, lined up by the atoms' potentials in each slab's middle, and followed to the interface along any field there.", "check_against_measurements": {"summary": "The valence offsets were compared with published measurements on 103 pairs, whatever face was measured, and the conduction offsets on 40, many of them derived from measured gaps. They were 0.91 and 0.93 eV off (root mean square). Half of the valence offsets were within 0.38 eV, but 19 missed by over 1 eV, and the worst by 3.9 eV. Sorted afterwards, those with a face that is said to be made neutral by a partly filled plane, or with a warning of a field, did no better than predicting no change, and those with a gap of over 6 eV were about 1.2 eV off. The work and the dipole are unchecked. About a fifth of the library was added after this comparison: most of its magnets, ordered alloys and semimetals, every crystal of over 24 atoms, and those with Pr, Nd or a noble gas.", "properties": {"valence offset": {"bar": "missed, with a mean error in a change of 0.92 eV, against a bar of 0.35 and 1.76 for predicting no change", "least_change_taken_as_resolved": "0.95 eV"}, "conduction offset": {"bar": "missed, with a mean error in a change of 0.70 eV, against a bar of 0.35 and 1.42 for predicting no change", "least_change_taken_as_resolved": "0.95 eV"}}}, "warnings": ["Nothing tests how far the two crystals would react in time, or whether this interface could be grown. Other faces, endings or oxygen contents can give very different values."], "substrate": {"formula": "InSe", "space_group": "P6_3/mmc", "lattice_lengths_A": [4.026, 4.026, 16.911], "face": "(0001)", "cells_in_the_ending": 1, "outer_planes_before_relaxing": "Se, In at 1.3 Å", "on_the_relaxed_bare_face": "each element's outermost atom lies at a depth of 0.0 Å for Se and 1.3 Å for In", "hse06_gap_eV": 1.12, "r2scan_rvv10_gap_without_spin_orbit_coupling_eV": 0.81, "spin_orbit_coupling_included": true, "bare_ionisation_energy_eV": 5.7, "bare_electron_affinity_eV": 4.57}, "film": {"formula": "La2O3", "space_group": "P-3m1", "lattice_lengths_A": [3.924, 3.924, 6.077], "face": "(0001)", "cells_in_the_ending": 1, "outer_planes_before_relaxing": "O, La at 0.7 Å, O at 2.1 Å", "on_the_relaxed_bare_face": "each element's outermost atom lies at a depth of 0.0 Å for O and 0.5 Å for La", "note": "The lattice lengths are the unstrained crystal's, and the bare levels the strained film's.", "hse06_gap_eV": 5.27, "r2scan_rvv10_gap_without_spin_orbit_coupling_eV": 4.18, "spin_orbit_coupling_included": true, "bare_ionisation_energy_eV": 6.07, "bare_electron_affinity_eV": 0.79}, "fit": "1 cell of La₂O₃(0001) on 1 of InSe(0001), with [2-1-10] along [11-20], in 14.0 Å² and 27 atoms; the film is strained by +2.6% and +2.6% in the plane and −3.4% along its normal", "values": {"valence_offset_eV": -0.32, "conduction_offset_eV": 3.84, "work_of_separation_J_per_m2": 0.42, "shortest_distance_across_A": 3.36, "interface_dipole_eV": 0.06, "alignment": "straddling (type I), with the lower conduction edge in InSe and the higher valence edge in InSe"}, "standard_errors": {}, "definitions": {"valence_offset_eV": "The film's valence edge less the substrate's.", "conduction_offset_eV": "The film's conduction edge less the substrate's.", "work_of_separation_J_per_m2": "The energy to part the interface into two relaxed slabs, with the film still strained.", "shortest_distance_across_A": "The shortest distance between an atom of the substrate and one of the film.", "interface_dipole_eV": "How far joining raises the film's levels against the substrate's, from where a common vacuum level puts them."}, "search": ["the learned potential PET-MAD, with D3's dispersion, relaxed 32 placings, and has a work of separation of 0.59 J/m² for this one", "InSe ends, before relaxing and in one cell of its face, in Se, In at 1.3 Å", "La₂O₃ ends, before relaxing and in one cell of its face, in O, La at 0.7 Å, O at 2.1 Å"], "other_endings": [], "bonding": "shortest distance across 3.36 Å (La–Se, the film's atom first); contacts within 1.17 times their covalent radii and 0.7 Å of both atoms' shortest: La–Se 7.1 per nm² at 3.36 Å", "structure": {"cell_A": [[4.026, 0.0, 0.0], [-2.013, 3.486, 0.0], [0.0, 0.0, 56.0]], "symbols": "Se In In Se Se In In Se Se In In Se O La O La O O La O La O O La O La O", "substrate_atoms": 12, "positions_from_the_learned_potential_A": [[0.01, 2.33, 7.59], [2.02, 1.17, 8.86], [2.01, 1.16, 11.66], [0.0, 2.32, 12.92], [2.01, 1.16, 16.05], [0.0, 2.32, 17.32], [0.0, 2.32, 20.11], [2.01, 1.16, 21.38], [0.0, 2.32, 24.51], [2.01, 1.16, 25.76], [2.02, 1.14, 28.56], [0.0, 2.3, 29.82], [-0.02, 2.27, 48.41], [2.0, 1.1, 47.85], [2.0, 3.44, 46.36], [-0.02, 2.27, 44.94], [2.0, 1.11, 44.31], [-0.02, 2.27, 42.55], [2.0, 1.11, 41.93], [2.0, 3.44, 40.5], [-0.01, 2.27, 39.06], [2.0, 1.11, 38.45], [-0.01, 2.28, 36.71], [2.0, 1.11, 36.04], [2.0, 3.44, 34.68], [0.0, 2.29, 33.18], [2.01, 1.12, 32.69]], "relaxed_positions_A": [[0.01, 2.33, 7.59], [2.02, 1.17, 8.86], [2.01, 1.16, 11.66], [0.0, 2.32, 12.92], [2.01, 1.16, 16.05], [0.0, 2.32, 17.32], [0.0, 2.32, 20.11], [2.01, 1.16, 21.38], [0.0, 2.32, 24.51], [2.01, 1.16, 25.77], [2.01, 1.16, 28.56], [-0.0, 2.32, 29.8], [-0.01, 2.28, 48.38], [2.0, 1.12, 47.82], [2.01, 3.46, 46.33], [-0.01, 2.29, 44.91], [2.01, 1.13, 44.28], [-0.01, 2.29, 42.52], [2.0, 1.13, 41.9], [2.0, 3.45, 40.47], [-0.01, 2.29, 39.03], [2.0, 1.13, 38.42], [-0.01, 2.29, 36.63], [2.0, 1.13, 36.02], [2.0, 3.45, 34.6], [-0.01, 2.29, 33.16], [2.01, 1.13, 32.61]], "largest_force_eV_per_A": 0.009}, "run_times": ["structure search with the learned potential PET-MAD and D3 (27 atoms): 68 s on 16 vCPUs (AMD EPYC).", "r²SCAN+rVV10 potentials and edges of a bulk crystal in our DFT code, 2 runs (5 to 8 atoms): 6 to 8 s each on 16 vCPUs (AMD EPYC, Intel Xeon).", "HSE06 band edges of a bulk crystal in our DFT code, 2 runs (5 to 8 atoms): 7 to 14 s each on 16 vCPUs (AMD EPYC, Intel Xeon).", "r²SCAN+rVV10 relaxation of a slab in our DFT code, 3 runs (12 to 27 atoms): 20 to 149 s each on 16 vCPUs (AMD EPYC).", "r²SCAN+rVV10 single point of a slab in our DFT code, 3 runs (12 to 27 atoms): 10 to 38 s each on 16 vCPUs (AMD EPYC, Intel Xeon)."]}